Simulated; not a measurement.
{"formula": "Ra3Y2O5Cl2", "space_group": "I4/mmm", "property": "orbital make-up of the electronic states", "method": {"name": "r²SCAN, with Löwdin's projections of the states", "program": "our DFT code", "known_error": "In our tests on 61 crystals, our DFT code and VASP agreed within 0.05 eV on a centre and 1 point on a share nine times in ten, but another choice of orbitals often changes a share by 10 to 60% of itself, and typically moves a centre by 0.1 eV, or by 0.3 for an early metal's d and 0.7 for a metal's p."}, "notes": ["Our DFT code projects the states on free atoms' orbitals, made orthogonal by Löwdin's method, and our own script averages over energy, so counts and shares are approximate.", "A shell's centre is the mean energy of the middle 80% of its filled states, over all its element's atoms, and its marks are the means around their 10% and 90% points. Its count includes its share of the bonds, so a formally empty shell has one too.", "What a shell has below the lowest energy that is counted, as in the 2s bands of N, O and F, is left out, so its count can be short.", "Energies are from the valence-band top, and states are counted down to −12 eV. A shell may have gaps between its marks, so its centre is a mean and needn't be a level. Weight in a distant band can pull a mark far out, and the centre too.", "The shares of the highest filled and the lowest empty state are means over any states that are degenerate with them. Those within 0.3 eV can differ, since a flatter band nearby can outweigh that state.", "The rest of the states lies in shells that aren't named, such as most elements' outer s, or in no orbital, as between the atoms. Most metals' empty p shells aren't projected on, so their neighbours' counts and shares take in part of that weight.", "The empty d shell of Ra is projected on for the shares, and not for the counts.", "The d shells of Ra and Y are wide enough to take in part of the neighbours' states, so their weight in the filled states can be too high.", "The values leave out spin–orbit coupling.", "The remaining notes are on the crystal's structure and ground state.", "Nearly all the compounds of Ra from which the hull is built are copies of like elements' compounds, so a missing competing phase is likelier than usual.", "The gap in r²SCAN is typically 20 to 30% too narrow, by our tests."], "structure": {"cell": {"a": 4.473, "c": 25.457}, "sites": [["Ra", "2a", 0, 0, 0], ["Ra", "4e", 0, 0, 0.1615], ["Y", "4e", 0, 0, 0.4163], ["O", "2b", 0, 0, 0.5], ["O", "8g", 0, 0.5, 0.0946], ["Cl", "4e", 0, 0, 0.2964]], "relaxed_in": "r²SCAN", "starting_structure": "a guess, made by putting other elements into another crystal's structure, with its cell estimated from like compounds, by learned potentials and a fit to DFT's volumes"}, "values": {"filled_shells": {"Y 4d": {"electrons_per_atom": 1.4, "centre_eV": -1.74, "lower_mark_eV": -4.8, "upper_mark_eV": -0.9}, "O 2p": {"electrons_per_atom": 5.1, "centre_eV": -1.08, "lower_mark_eV": -2.1, "upper_mark_eV": -0.3}, "Cl 3p": {"electrons_per_atom": 5.7, "centre_eV": -2.77, "lower_mark_eV": -3.3, "upper_mark_eV": -2.1}}, "shares_within_0.3_eV_of_the_valence_band_top_percent": {"O 2p": 91, "Ra 6d": 2, "Y 4d": 2, "Cl 3p": 1, "the rest": 4}, "shares_within_0.3_eV_of_the_conduction_band_bottom_percent": {"Ra 6d": 60, "Y 4d": 2, "O 2p": 1, "Cl 3p": 1, "the rest": 36}, "shares_of_the_highest_filled_state_percent": {"O 2p": 96, "Ra 6d": 3, "the rest": 1}, "shares_of_the_lowest_empty_state_percent": {"Ra 6d": 84, "Y 4d": 1, "the rest": 14}}, "ground_state": {"method": "r²SCAN", "program": "our DFT code", "energy_above_hull_meV_per_atom": 0, "magnetic_order": "none"}, "run_times": {"this_property": ["Our DFT code, r²SCAN single point with density of states, 2 runs (12 atoms, 6×6×6 k-mesh, 13×13×13 k-mesh for the density of states): 56 to 60 s each on 16 vCPUs (Intel Xeon).", "Of these, the runs added for the analysis of the shells (methods run: r²SCAN) used 15 vCPU-minutes.", "Of these, the runs added for the analysis of the band edges (methods run: r²SCAN) used 16 vCPU-minutes.", "A calculation may also rest on runs that weren't added for it."]}}